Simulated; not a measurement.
{"reaction": "Ru(CO)3 + SiHCl3 → RuH(SiCl3)(CO)3", "what": "Oxidative addition in the gas: the metal inserts into the Si–H bond of SiHCl3.", "about": "One reaction of two uncharged molecules in the gas. The first is a precursor for atomic layer or chemical vapour deposition, a fragment of one or the product of its earlier exchanges, and the other a co-reactant, etchant, by-product or radical that it may meet. Such reactions run where doses overlap, and are only analogues of those on a surface. The reaction was listed by rule, so the same pair may react faster in another way, and its molecules may never have been made. Each is taken as a monomer, though some, such as BH3 and many of Al's, dimerise. Formulas show which atoms are joined, and no multiple bonds.", "method": {"program": "PySCF 2.15.1, in Gaussian basis sets with density fitting. Elements beyond Kr have scalar-relativistic core potentials, and lighter ones no relativity.", "search": "The learned potential OrbMol-v2 searched each molecule's shapes, conformers and spins. It sought the path from random guesses with the bonds half made, and by drawing the free molecules together, and followed each saddle down on both sides. Isomers of one complex are taken to interconvert freely.", "structures": "The lowest few forms of each molecule and the lowest path's saddles were relaxed in ωB97X-D3(BJ), in def2-TZVP with def2-SVP on C and H. So were that path's intermediates, and the reactants' complex and the deepest one where the potential binds them by over 34 kJ/mol, in one whole spin. That functional also gave the harmonic vibrations (by finite differences), the dipoles, the Mayer bond orders and the Hirshfeld charges, whose free atoms are spherical, spin-restricted Hartree–Fock ones. A structure that is marked as repeated is ωB97X-V's instead, as are its vibrations.", "energies": "Single points on those structures in def2-TZVPD, with no counterpoise correction. ωB97M-V is the main method, and each molecule has the spin that is lowest in it. Open shells are unrestricted, and so is a singlet saddle, pair's complex or molecule with a partly filled d shell, where ωB97X-D3(BJ) finds that lower. Those states were tested for stability only in that functional, from which the others start. The d⁰ molecules of Cr, Ru and Os were tested too, unless a doubt says otherwise, but are taken as open shells only where all four functionals prefer that by 8 kJ/mol or more, since exact exchange favours it. Other singlet molecules are restricted and untested. r²SCAN has no exact exchange, and usually puts barriers too low. Spin–orbit coupling is left out, but for the levels of free O, OH and halogen atoms, which are from separate first-order PBE0 runs in our DFT code.", "CCSD(T)": "On restricted Hartree–Fock orbitals with a frozen core, in def2-TZVPP, plus MP2's change on going to def2-QZVPP. It isn't extrapolated to a complete basis. Transition metals' outer s and p shells, and the d shells of Ga to Br and In to I, are correlated in these valence bases with no counterpoise correction, which overbinds their saddles and complexes (by up to 26 kJ/mol, or 39%, in a few tests in MP2).", "thermal_terms": "Ideal gases at 1 bar, of rigid rotors with unscaled harmonic vibrations, each in one conformer. The entropy of modes under about 100 cm⁻¹ is damped by Grimme's formula. All the methods share these terms.", "rates": "Transition-state theory from the free reactants over each saddle, with Eckart's tunnelling. That is in series with their meeting, as hard spheres 5 Å across, and with the products' parting, by detailed balance with such a meeting (or for a single product, with its falling apart at kT/h). They're forward rates, in the limit of high pressure, with any complex in a steady state. An error of 10 kJ/mol changes one eightfold at 300 °C. The shared entropies' error can be tenfold too, and isn't in the spread."}, "known_errors": ["Against measurements on small molecules, ωB97M-V missed three of our five marks. Its reaction enthalpies are off by 7 kJ/mol on average (8%) in 27 cases with no transition metal, which passed, and by 20 (24%) in 14 with one, which missed. Its 16 rates of abstraction are off threefold on average, which passed. Its 12 other rates are off twentyfold, and their changes between like cases by 106%, which missed. The worst are its only two of transition metals: Ti(NMe2)4 with NH3 is ten million times too slow, for no known reason, and Fe(CO)4 with H2, which changes spin, 20,000 times too fast. Its 20 activation energies are off by 7 kJ/mol (42%), which missed. In that order CCSD(T), which lacks that Ti case, is off by 6%, 16%, elevenfold, eightfold and 21%. Four more cases have no calculated rate. Nearly all the rates are of silanes and germanes, and none is of Mo, W, Ru, Rh or Ir, nor of an exchange between centres, a silylation, an addition to an oxo or a transfer of O.", "In 47 random cases with a rate, most of them small, a separate search from other random starts gave one over ten times higher in 1 (2%), by 300,000 times, and over ten times lower in 2.", "DFT refines only the potential's lowest saddle for a stage, unless that fails. "], "molecules": {"Ru(CO)3": {"spin": "singlet", "other_spins_over_it_kJ_mol": {"triplet": {"ωB97M-V": 24.8, "PW6B95-D3(BJ)": 34.9, "PBE0-D3(BJ)": 30.8, "r²SCAN-D4": 33.9}}, "charges_e": ["Ru +0.20"], "dipole_D": 2.7, "symmetry_number": 1}, "SiHCl3": {"spin": "singlet", "reacting_bonds": ["Si–H 1.47 Å, order 0.94"], "charges_e": ["Si +0.35"], "dipole_D": 0.83, "symmetry_number": 3}, "RuH(SiCl3)(CO)3": {"spin": "singlet", "reacting_bonds": ["Ru–Si 2.26 Å, order 1.06", "Ru–H 1.63 Å, order 0.82"], "charges_e": ["Ru +0.18"], "dipole_D": 4.09, "symmetry_number": 1}}, "the_parted_bond_in_the_product": "Si–H 2.78 Å, order 0.00", "reaction_enthalpy_at_298_K_kJ_mol": {"ωB97M-V": -197.2, "PW6B95-D3(BJ)": -178.5, "PBE0-D3(BJ)": -187.6, "r²SCAN-D4": -184.4, "CCSD(T)": -186.5, "range": "18.7 kJ/mol, 10% of their mean size", "signs": "agree"}, "of_which_zero_point_kJ_mol": 2.2, "reaction_entropy_at_298_K_J_mol_K": -178.3, "ωB97M-V_reaction_free_energy_at_1_bar_kJ_mol": {"100 °C": -129.9, "200 °C": -111.2, "300 °C": -92.5, "400 °C": -74.0}, "paths": [{"whole_spin": "singlet", "tries": 64, "path": "The lowest found. A lower one may exist.", "stages": [{"no_barrier": "On the potential the free reactants can fall together into the product with no barrier. ωB97X-D3(BJ) single points at 21 places on that approach, from +10 to -215 kJ/mol over those molecules in their lowest spins, show none over 4 kJ/mol, though one between two of them wouldn't show, and that functional and basis tend to bind more than ωB97M-V does."}]}], "rates": {"no_saddle": "The methods enter only by the reaction's free energy, so their agreement says nothing of the rate's error.", "°C": [100, 200, 300, 400], "log10_rate_constant_cm3_per_molecule_and_s": {"hard spheres": [-9.6, -9.6, -9.5, -9.5]}, "ωB97M-V_log10_chance_per_collision": [0.0, 0.0, 0.0, 0.0], "ωB97M-V_limited_at_300_°C_by": "the reactants' meeting, so this is only a ceiling, and the need to line up can make the real rate far lower"}, "doubts": ["A single product has to lose its energy in collisions, so at a reactor's low pressure the rate can be far lower, or the product may fall apart in another way."], "run_times": ["search over shapes, conformers and spins, with the learned potential OrbMol-v2, 3 runs (5 to 12 atoms): 15 to 48 s each on 4 vCPUs (AMD EPYC, Intel Xeon).", "ωB97X-D3(BJ) relaxations and vibrations, and single points in four functionals, in PySCF, 2 runs (7 to 12 atoms): 2,495 to 3,489 s each on 16 vCPUs (AMD EPYC, Intel Xeon).", "ωB97X-D3(BJ) relaxations and vibrations, and single points in four functionals, in PySCF (5 atoms): 83 s on 8 vCPUs (Intel Xeon).", "search for a reaction's path, with the learned potential OrbMol-v2 (12 atoms): 214 s on 16 vCPUs (Intel Xeon).", "ωB97X-D3(BJ) single points along a path, in PySCF (12 atoms): 799 s on 16 vCPUs (AMD EPYC).", "ωB97X-D3(BJ) relaxation of a complex, its vibrations, and single points in four functionals, in PySCF (12 atoms): 2,204 s on 16 vCPUs (AMD EPYC).", "ωB97X-V relaxation of a complex, its vibrations, and single points in four functionals, in PySCF (12 atoms): 1,981 s on 32 vCPUs (AMD EPYC).", "CCSD(T) in a triple-zeta basis, and MP2 in that and a quadruple-zeta one, in PySCF (7 atoms): 1,041 s on 8 vCPUs (AMD EPYC).", "CCSD(T) in a triple-zeta basis, and MP2 in that and a quadruple-zeta one, in PySCF (5 atoms): 143 s on 4 vCPUs (AMD EPYC).", "CCSD(T) in a triple-zeta basis, and MP2 in that and a quadruple-zeta one, in PySCF (12 atoms): 5,844 s on 32 vCPUs (AMD EPYC)."]}